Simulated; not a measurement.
{"property": "how strain changes a point defect's energies", "host": "zinc-blende GaAs", "formula": "GaAs", "defect": "Sn on a site of As", "symbol": "Sn_As", "method": "Plane-wave PAW DFT, in a supercell of 256 sites with one k-point away from Γ, Gaussian smearing of 0.01 eV and no symmetry, at 0 K and without vibrations, dispersion or spin–orbit coupling. Each charge starts from its own lowest site, structure and spin, which a search of many sites, rebonded shapes and random moves had found in r²SCAN and HSE06, without strain. HSE06 relaxed the atoms to 0.005 eV/Å without strain, and to 0.01 at each strain of the series. DD-r²SCAN and r²SCAN each moved the atoms again, without strain. Each method has its own lattice and elastic constants, and its cutoff's middle is 390 eV in HSE06, 450 eV in DD-r²SCAN and 450 eV in r²SCAN. DD-r²SCAN is a dielectric-dependent global hybrid on r²SCAN, whose 8.6% of exact exchange is the inverse of r²SCAN's optical permittivity. G₀W₀ gives only the slope of the host's gap, on r²SCAN's orbitals and lattice and among 6×6×6 k-points, and warned that its gap or screening isn't converged. Each relaxed cell was searched for lower electronic states, with an open shell's net spin held. A strained one starts from the unstrained structure and magnetic order, so another form may come lower under strain. Dipoles come from the stress less the perfect supercell's, averaged over the defect's own symmetry. Charged formation energies have Kumagai and Oba's correction, with r²SCAN's static permittivity and its slope in the strain. Their dipoles take the band edge's own slope, in place of the program's estimated offset.", "known_error": "Against measurements, and as a share of their mean size, HSE06 missed the volumes of 12 dopants in Si, Ge, GaAs and diamond by 20% on average, the pressure shifts of 16 levels in Si, Ge, GaAs and InP by 19%, and the traceless dipoles of 6 defects in Si and diamond by 26%, with every clear sign right. Most of those levels' shifts are largely the band's own. No other host was checked, and so no oxide or nitride.", "definitions": "Strain and stress are positive in tension. The conventional cell's a lies along x and its b in the plane of x and y, and tensors are listed as xx, yy, zz, yz, xz and xy. The elastic dipole is minus the formation energy's slope in the strain, with the atoms' chemical potentials fixed. The relaxation volume is that energy's slope in the pressure, where 1 Å³ is 6.24 meV/GPa. It's the crystal's change of volume at a fixed number of sites. An atom's listed neighbours are only its nearest, and may leave out bonds that are over about a tenth longer. A charged defect's values depend on where its electrons go, and have the Fermi level tied to the valence band's top unless they name the conduction band. Where a strain splits either edge, dipoles and slopes take its mean, while the series takes the highest valence state and the lowest conduction one. Under biaxial strain the crystal is a film on the named plane with a free face, and under uniaxial stress a bar along the named direction with free sides, both by linear elasticity. Slopes are for the printed orientation under each equivalent plane or direction. The series takes at each sign the one that lowers the energy most, as if the defect could turn. Each charge is oriented and turned by itself, so the difference of two charges' printed slopes needn't be a level's.", "notes": [], "host_crystal": {"space_group": "F-43m", "a_b_c_Å": {"HSE06": [5.684, 5.684, 5.684], "DD-r²SCAN": [5.658, 5.658, 5.658], "r²SCAN": [5.668, 5.668, 5.668]}, "volume_per_atom_Å3": {"HSE06": 22.95, "DD-r²SCAN": 22.64, "r²SCAN": 22.76}, "bulk_modulus_GPa": {"HSE06": 72, "DD-r²SCAN": 75, "r²SCAN": 72}, "elastic_constants_in_HSE06_GPa": {"C11": 117, "C12": 50, "C44": 60}, "band_gap_eV": {"HSE06": 1.28, "DD-r²SCAN": 1.4, "r²SCAN": 0.96}, "gap_under_pressure_meV_per_GPa": {"HSE06": 117.0, "DD-r²SCAN": 113.9, "r²SCAN": 110.7, "G₀W₀": 123.9}, "dipole_to_add_per_unit_charge_for_the_conduction_band_in_HSE06_eV": [8.4, 8.4, 8.4, 0.0, 0.0, 0.0]}, "states": [{"charge": 0, "net_spin_μB": 1, "structure_in_HSE06": {"point_group_within_0.04_Å": "3m", "in_words": "One Sn has 4 Ga at 2.56 to 2.69 Å, and lies on a site of As, which in the perfect crystal has 4 neighbours at a mean 2.46 Å. The largest moments, in μB, are 0.23 on Sn and 0.14 on Ga.", "nearest_atoms_Å": ["Sn 0.00 0.00 0.00", "Ga 1.44 -1.44 -1.56", "Ga -1.56 -1.44 1.44", "Ga 1.44 1.56 1.44", "Ga -1.55 1.55 -1.55"]}, "Bader_charges_and_volumes_in_HSE06": "Sn -0.11 e and 31.1 Å³; the perfect host's As -0.82 e and 29.4 Å³; the perfect host's Ga +0.82 e and 16.5 Å³", "elastic_dipole_eV": {"HSE06": [5.9, 5.9, 5.9, 1.9, -1.9, 1.9], "DD-r²SCAN": [5.9, 5.9, 5.9, 2.0, -2.0, 2.0], "r²SCAN": [5.7, 5.7, 5.7, 2.1, -2.1, 2.1]}, "relaxation_volume_Å3": {"HSE06": 13.0, "DD-r²SCAN": 12.7, "r²SCAN": 12.7}, "slopes_of_the_formation_energy": {"meV_per_%_of_biaxial_strain": {"(0 0 1), (0 1 0), (1 0 0)": {"HSE06": -67, "DD-r²SCAN": -68, "r²SCAN": -66}}, "meV_per_%_of_strain_under_uniaxial_stress": {"[1 1 0], [1 0 -1], [0 1 1]": {"HSE06": -53, "DD-r²SCAN": -54, "r²SCAN": -53}, "[1 -1 0], [0 1 -1], [1 0 1]": {"HSE06": -13, "DD-r²SCAN": -13, "r²SCAN": -11}}}}, {"charge": -1, "net_spin_μB": 0, "structure_in_HSE06": {"point_group_within_0.04_Å": "-43m", "in_words": "One Sn has 4 Ga at 2.54 Å, and lies on a site of As, which in the perfect crystal has 4 neighbours at a mean 2.46 Å.", "nearest_atoms_Å": ["Sn 0.00 0.00 0.00", "Ga 1.47 -1.47 -1.47", "Ga -1.47 1.47 -1.47", "Ga -1.47 -1.47 1.47", "Ga 1.47 1.47 1.47"]}, "Bader_charges_and_volumes_in_HSE06": "Sn -0.14 e and 30.3 Å³", "elastic_dipole_eV": {"HSE06": [5.8, 5.8, 5.8, 0.0, 0.0, 0.0], "DD-r²SCAN": [6.0, 6.0, 6.0, 0.0, 0.0, 0.0], "r²SCAN": [5.8, 5.8, 5.8, 0.0, 0.0, 0.0]}, "relaxation_volume_Å3": {"HSE06": 12.9, "DD-r²SCAN": 12.7, "r²SCAN": 12.7}, "relaxation_volume_with_the_Fermi_level_at_the_conduction_band_Å3": {"HSE06": -5.9, "DD-r²SCAN": -5.5, "r²SCAN": -5.0}, "slopes_of_the_formation_energy": {"meV_per_%_of_biaxial_strain": {"(0 0 1), (0 1 0), (1 0 0)": {"HSE06": -67, "DD-r²SCAN": -68, "r²SCAN": -66}}, "meV_per_%_of_strain_under_uniaxial_stress": {"[1 1 0], [1 -1 0], [1 0 -1], [0 1 1], [0 1 -1], [1 0 1]": {"HSE06": -33, "DD-r²SCAN": -34, "r²SCAN": -32}}}}], "levels": [{"transition": "(0/-1)", "above_the_valence_band_eV": {"HSE06": 0.21, "DD-r²SCAN": 0.23, "r²SCAN": 0.1}, "growth_of_its_distance_from_the_valence_band_meV_per_GPa": {"HSE06": -1, "DD-r²SCAN": 0, "r²SCAN": 0}, "growth_of_its_distance_from_the_conduction_band_meV_per_GPa": {"HSE06": 118, "DD-r²SCAN": 114, "r²SCAN": 110}}], "agreement_of_the_methods": "Each of the defect's volumes and slopes has 3 methods. Of the 9 that aren't close to zero, they agree on every sign, and their range is a median 3% of the largest size.", "series_in_HSE06": {"hydrostatic_pressure": {"volume_change_%": [-1.5, 0.0, 1.5], "pressure_GPa": [1.12, 0.0, -1.04], "band_gap_eV": [1.413, 1.285, 1.158], "charge_0": {"change_in_formation_energy_meV": [89, 0, -87], "mean_distance_from_Sn_to_its_4_nearest_Ga_Å": [2.581, 2.593, 2.606]}, "charge_-1": {"change_in_formation_energy_meV": [88, 0, -87], "mean_distance_from_Sn_to_its_4_nearest_Ga_Å": [2.531, 2.542, 2.553]}, "(0/-1)_above_the_valence_band_eV": [0.209, 0.209, 0.209]}, "biaxial_strain_on_(0 0 1)_unless_another_is_named": {"strain_%": [-2.0, -1.0, 0.0, 1.0, 2.0], "stress_GPa": [-2.67, -1.29, 0.0, 1.2, 2.32], "volume_change_per_unit_strain": 1.15, "band_gap_eV": [1.392, 1.342, 1.285, 1.114, 0.947], "rise_of_the_valence_top_beyond_its_mean_slope_meV": [82, 39, 0, 72, 141], "what_spin–orbit_coupling_would_add_to_that_rise_meV": [1, 1, 0, -29, -48], "charge_0": {"change_in_formation_energy_meV": [71, 45, 0, -84, -190], "mean_distance_from_Sn_to_its_4_nearest_Ga_Å": [2.57, 2.579, 2.593, 2.598, 2.603]}, "charge_-1": {"change_in_formation_energy_meV": [52, 28, 0, -139, -274], "mean_distance_from_Sn_to_its_4_nearest_Ga_Å": [2.526, 2.534, 2.542, 2.551, 2.56]}, "(0/-1)_above_the_valence_band_eV": [0.191, 0.193, 0.209, 0.154, 0.126]}, "uniaxial_stress_along_[1 1 0]_unless_another_is_named": {"strain_%": [-1.0, 0.0, 1.0], "stress_GPa": [-1.25, 0.0, 1.19], "volume_change_per_unit_strain": 0.56, "band_gap_eV": [1.27, 1.285, 1.2], "rise_of_the_valence_top_beyond_its_mean_slope_meV": [59, 0, 34], "what_spin–orbit_coupling_would_add_to_that_rise_meV": [-24, 0, -7], "charge_0": {"direction": ["[1 -1 0]", null, "[1 1 0]"], "change_in_formation_energy_meV": [-7, 0, -52], "mean_distance_from_Sn_to_its_4_nearest_Ga_Å": [2.584, 2.593, 2.598]}, "charge_-1": {"change_in_formation_energy_meV": [-26, 0, -67], "mean_distance_from_Sn_to_its_4_nearest_Ga_Å": [2.538, 2.542, 2.546]}, "(0/-1)_above_the_valence_band_eV": [0.19, 0.209, 0.194]}}, "run_times": ["HSE06 relaxation and search for lower states of the perfect supercell, in the DFT code (256 atoms): 90 s on one H200.", "HSE06 relaxation and search for lower states, in the DFT code, 2 runs (256 atoms): 79 to 107 s each on one H200.", "HSE06 relaxations and searches for lower states under strain of the perfect supercell, in the DFT code, 4 runs (256 atoms): 169 to 311 s each on one H200.", "HSE06 relaxations and searches for lower states under strain, in the DFT code, 2 runs (256 atoms): 589 to 799 s each on one H200.", "DD-r²SCAN relaxation and search for lower states of the perfect supercell, in the DFT code (256 atoms): 122 s on one H200.", "DD-r²SCAN relaxation and search for lower states, in the DFT code, 2 runs (256 atoms): 107 to 140 s each on one H200.", "r²SCAN relaxation and search for lower states of the perfect supercell, in the DFT code (256 atoms): 281 s on 32 vCPUs (AMD EPYC).", "r²SCAN relaxation and search for lower states, in the DFT code, 2 runs (256 atoms): 501 to 708 s each on 32 vCPUs (Intel Xeon)."]}